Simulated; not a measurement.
{"film": "amorphous InGaZnO₄", "defect": "an oxygen vacancy", "series": "Oxygen vacancies in amorphous InGaZnO₄, from site to site", "method": "Plane-wave PAW DFT in our DFT code, at the one k-point (¼, ¼, ¼) and at the film's own fixed lattice. r²SCAN found the structures, with the middle of a smooth cutoff at 330 eV in the searches and then at 540 eV. HSE06, DD-PBE0 and HISS are single points at those structures, at 510 eV. DD-PBE0 has 1/ε∞ = 0.276 of exact exchange, by the film's calculated ε∞, and HISS is a double range-separated hybrid. An even number of electrons was relaxed without spin, and then tested for a lower magnetic state in r²SCAN, but in the hybrids only at saddles with a narrow gap. \"HSE06, relaxed\" is no single point, but has each structure converged again in HSE06. At each charge DFT relaxed starting structures about the site, and for a full shell that stayed there a learned potential proposed more. The lowest form at the site was taken, which needn't be the lowest in the cell. Where hops were searched, it then settled, step by step, into any lower minimum that it reaches with its electrons kept, either over less than 0.2 eV or, if that minimum is no hop away, by a way no higher than its lowest hop. Values are for the settled form unless they say otherwise. A vacancy lies at that O site of the perfect film which is left over when all O are matched to those by the least movement, so it can move while trapped electrons stay on some of the same metals. An ionised one often settles at another site, and its main level then includes that move. Annealing, which wasn't done, would let an ionised one find lower sites and the glass close up further about it, and so raise its levels. A hop moves an O or H by over 1.5 Å to another site, or changes what an H is bonded to. It keeps any trapped electrons at every minimum and saddle on its way, and in r²SCAN has a barrier back of at least 0.15 eV. Its barrier is r²SCAN's highest saddle over the start, with no zero-point energy or correction for images. Where it has several, those within 0.1 eV of that one were tested too, and some lower ones, as where its prefactor is large. Its rate adds the waiting time over any of them that lengthens the wait by a quarter or more in some method. An untested one may still be the slowest. A rate is along that one way, and counts no time in any minimum but the start. A hop's end may fall further. A single hop may be undone, so these aren't the activation energies of diffusion. Climbing-image nudged elastic bands (NEBs) ran towards the likeliest neighbouring minima. A saddle was sought at each hump, and any that converged was relaxed down both sides, until saddles, or NEBs with no hump, joined the two ends, or a few rounds had run. The lowest hops found are given, with each sort of end in turn. Rates are from harmonic transition-state theory with quantum modes and no thermal expansion, times Skodje and Truhlar's tunnelling factor for a parabolic barrier. A prefactor is one saddle's rate divided by exp(−barrier/kT), so it includes the zero-point energy, which the barrier leaves out. Every method's rate has r²SCAN's prefactor, in which any other mode within 15 cm⁻¹ of zero counts as 15. The modes are the whole cell's, at the lower cutoff. Structures and charges are r²SCAN's. In, Ga and Zn count as bonded to O within 2.65, 2.35 and 2.5 Å, and to H within 2.45, 2.2 and 2.25. A bond to O is broken or made if it passes that by 0.15 Å on both sides. Coordinates are in Å from the O, the vacant site, the H or the middle of two H.", "film's_making": "The film is modelled by 8 cubic, periodic and stoichiometric cells of 168 atoms, with no surface and no hydrogen of their own. A learned potential cooled each from a melt, at 10 K/ps from 1,900 to 700 K, at no pressure. r²SCAN relaxed the cells to zero pressure, though a cube keeps a shear stress of about 1 GPa, and aged them: it put a vacancy (neutral, and +2) or a proton at each O, or a hydride beside each metal atom, relaxed, undid that and relaxed again, and kept any form that was over 0.04 eV lower with no O–O or metal–metal bond. A wider search can still find lower ones. A sputtered or ALD film isn't made so, and its structure may differ.", "known_errors": "At 34 sites r²SCAN's search was repeated with twice the effort and another seed. Of their 50 lowest barriers, 37 stayed within 0.05 eV. The rest moved by a median of 24%, and three several-fold, mostly as the defect began in another form. At the full cutoff and with opposite finite differences, 12 hops' r²SCAN prefactors moved by 0.08 of a decade (root mean square; 20%), but the harmonic approximation itself wasn't tested. Converged again in cells eight times as large, in r²SCAN at the lower cutoff, 61 barriers moved by 0.10 eV (root mean square; 12% of their mean), and most where the defect rearranges the film widely. Nine more had saddles whose filled level lay over r²SCAN's conduction edge or within 0.3 eV of it, and at least four of those ionised. Even with their electrons kept at the defect, the nine fell by 25% on average (17% in HSE06 at those structures), and two by over 75%. At the same structures, 31 r²SCAN barriers differed in VASP by 0.05 eV (root mean square; 6%). Against the RPA at the same structures, 36 barriers of defects with H were on average 12% lower in r²SCAN, and 7 to 8% in HSE06 and DD-PBE0, while HISS's scattered by 12%. For 24 of bare vacancies, the root mean square difference was 5% in HSE06 and DD-PBE0, 10% in r²SCAN and 14% in HISS. ", "lab_check": "We found no measured barrier or rate that is known to be this defect's, so these values are unchecked. Models of films' anneals and transistors' drift that were built on like calculations have missed their tests against measurements.", "cell": {"atoms": "In24 Ga24 Zn24 O96", "side_Å": 12.93, "film's_density_g/cm³": 5.84}, "site": "cell 2, site 134 (In3Zn), an O that was chosen at random, apart from its cell's others", "charges": [{"charge": "+2", "start": {"vacant_O_site_in_the_perfect_film": {"its_metals_(and_how_many_O_each_has)": "Zn at 2.00 Å (4 O), In at 2.11 Å (6 O), In at 2.15 Å (5 O), In at 2.35 Å (5 O)", "Bader_charge_e": -1.28, "electron's_potential_energy_over_the_mean_at_O_eV": 0.31}}, "search": "11 relaxations at neighbouring places, 27 NEBs and 24 saddles, after pooling with another search in this cell", "hops": [{"hop": "the vacancy moves", "saddles_on_the_way": 1, "at_the_highest": "a rearrangement on the way", "film's_change": {"furthest_move": "O by 1.57 Å", "move_over_0.5_Å": "4 O, 1 Ga and 2 Zn", "bonds_broken": "2 Ga–O and 3 Zn–O", "bonds_made": "2 In–O, 1 Ga–O and 3 Zn–O"}, "saddle": {"its_unstable_mode_moves_most": "Ga", "moving_O's_metals": "Ga at 1.83 Å (4 O), Zn at 2.03 Å (5 O), Ga at 2.05 Å (4 O), In at 2.38 Å (5 O)", "atoms_within_3.5_Å_of_the_moving_O_xyz": "O 0.00 0.00 0.00; Ga 0.78 -1.10 -1.23; Zn -0.20 0.19 2.02; Ga -0.69 1.85 -0.55; In -2.29 -0.65 0.00; O -0.48 2.19 1.25; O -1.97 0.87 -1.44; O 0.85 -2.64 -0.24; O -1.91 -0.86 2.10; O -0.14 -1.20 -2.86; O 2.30 -0.56 -2.22; O 1.22 -1.18 2.87; O 0.30 2.99 -1.53; O -2.01 -2.70 -0.30; Zn 3.01 -0.73 1.59", "imaginary_wavenumber_cm⁻¹": 49}, "end": {"metals_about_the_emptied_site": "GaZn2"}, "end_over_the_start_eV": {"r²SCAN": -0.04, "HSE06": -0.02, "DD-PBE0": -0.04, "HISS": -0.13, "HSE06, relaxed": -0.01}, "barrier_eV": {"r²SCAN": 0.18, "HSE06": 0.16, "DD-PBE0": 0.14, "HISS": 0.05, "HSE06, relaxed": 0.18}, "barrier's_range_across_methods": {"eV": 0.13, "percent_of_their_mean": 92}, "zero-point_change_eV": 0.05, "rates": {"100 °C": {"prefactor_THz": 0.013, "log10_of_the_rate_per_second": {"r²SCAN": 7.6, "HSE06": 7.9, "DD-PBE0": 8.2, "HSE06, relaxed": 7.7}, "range_in_decades": 0.5}, "250 °C": {"prefactor_THz": 0.015, "log10_of_the_rate_per_second": {"r²SCAN": 8.4, "HSE06": 8.6, "DD-PBE0": 8.8, "HSE06, relaxed": 8.5}, "range_in_decades": 0.4}, "400 °C": {"prefactor_THz": 0.017, "log10_of_the_rate_per_second": {"r²SCAN": 8.9, "HSE06": 9.0, "DD-PBE0": 9.2, "HSE06, relaxed": 8.9}, "range_in_decades": 0.3}}, "notes": ["No rate is given where the highest saddle counted, with its zero-point energy, is under 2kT, or where it would pass kT/h, as the theory then fails."]}, {"hop": "the vacancy moves", "saddles_on_the_way": 3, "at_the_highest": "a rearrangement on the way", "film's_change": {"furthest_move": "O by 1.56 Å", "move_over_0.5_Å": "8 O, 2 In and 4 Zn", "bonds_broken": "3 In–O, 2 Ga–O and 4 Zn–O", "bonds_made": "7 In–O, 1 Ga–O and 4 Zn–O"}, "saddle": {"its_unstable_mode_moves_most": "O", "moving_O's_metals": "Zn at 1.95 Å (4 O), Zn at 2.00 Å (5 O), In at 2.08 Å (5 O)", "atoms_within_3.5_Å_of_the_moving_O_xyz": "O 0.00 0.00 0.00; Zn 0.59 1.86 0.07; Zn -0.90 -1.39 -1.13; In -0.42 -0.14 2.03; Ga 2.21 -1.54 -0.47; In -2.58 1.04 -0.18; O 0.86 -2.11 -1.64; O 1.09 1.67 1.99; O -2.50 -0.12 1.55; O -1.25 2.67 -0.12; O -2.31 -0.17 -1.91; O 2.59 -0.87 1.25; O -1.34 -2.92 0.21; O 1.20 2.92 -1.48", "imaginary_wavenumber_cm⁻¹": 84}, "end": {"metals_about_the_emptied_site": "InGaZn"}, "end_over_the_start_eV": {"r²SCAN": -0.36, "HSE06": -0.18, "DD-PBE0": -0.17, "HISS": -0.11, "HSE06, relaxed": -0.18}, "barrier_eV": {"r²SCAN": 0.29, "HSE06": 0.38, "DD-PBE0": 0.4, "HISS": 0.54, "HSE06, relaxed": 0.38}, "barrier's_range_across_methods": {"eV": 0.26, "percent_of_their_mean": 65}, "zero-point_change_eV": -0.02, "other_saddles_that_slow_it": [{"over_r²SCAN's_highest_eV": {"r²SCAN": -0.02, "HSE06": 0.03, "DD-PBE0": 0.03, "HISS": 0.03}, "imaginary_wavenumber_cm⁻¹": 62, "zero-point_change_eV": -0.02, "prefactor_THz": {"100 °C": 1.4, "250 °C": 1.2, "400 °C": 1.2}}], "rates": {"100 °C": {"prefactor_THz": 0.78, "log10_of_the_rate_per_second": {"r²SCAN": 7.9, "HSE06": 6.4, "DD-PBE0": 6.1, "HISS": 4.2, "HSE06, relaxed": 6.4}, "range_in_decades": 3.8}, "250 °C": {"prefactor_THz": 0.7, "log10_of_the_rate_per_second": {"r²SCAN": 9.0, "HSE06": 7.9, "DD-PBE0": 7.6, "HISS": 6.3, "HSE06, relaxed": 7.8}, "range_in_decades": 2.7}, "400 °C": {"prefactor_THz": 0.67, "log10_of_the_rate_per_second": {"r²SCAN": 9.5, "HSE06": 8.7, "DD-PBE0": 8.5, "HISS": 7.5, "HSE06, relaxed": 8.7}, "range_in_decades": 2.1}}, "notes": ["Its rates count the other saddle given too, while the barrier and the prefactor beside them are those of r²SCAN's highest alone. A height over it is from single points at both saddles, as the search left them, with spin tested only at a narrow gap. Relaxed HSE06 takes HSE06's."]}, {"hop": "the vacancy moves", "saddles_on_the_way": 2, "film's_change": {"furthest_move": "O by 2.09 Å", "move_over_0.5_Å": "4 O and 2 Zn", "bonds_broken": "2 In–O, 1 Ga–O and 1 Zn–O", "bonds_made": "2 In–O, 1 Ga–O and 1 Zn–O"}, "saddle": {"its_unstable_mode_moves_most": "O", "moving_O's_metals": "Zn at 1.95 Å (4 O), Zn at 1.98 Å (4 O), In at 2.35 Å (6 O)", "atoms_within_3.5_Å_of_the_moving_O_xyz": "O 0.00 0.00 0.00; Zn 0.00 -1.94 -0.20; Zn 0.10 1.83 -0.75; In 0.30 -0.31 2.31; O 1.83 2.15 0.13; Ga 2.77 0.59 0.26; Ga -2.58 0.57 1.10; O -1.80 -0.72 2.14; O 0.43 -2.37 1.72; O 2.58 0.28 2.12; O -3.32 0.21 -0.52; In -2.45 -0.44 -2.30; O -2.17 2.33 1.18", "imaginary_wavenumber_cm⁻¹": 94}, "end": {"metals_about_the_emptied_site": "InGaZn2"}, "end_over_the_start_eV": {"r²SCAN": 0.75, "HSE06": 0.9, "DD-PBE0": 0.95, "HISS": 1.17, "HSE06, relaxed": 0.9}, "barrier_eV": {"r²SCAN": 0.98, "HSE06": 1.17, "DD-PBE0": 1.21, "HISS": 1.42, "HSE06, relaxed": 1.16}, "barrier's_range_across_methods": {"eV": 0.43, "percent_of_their_mean": 36}, "zero-point_change_eV": -0.04, "rates": {"100 °C": {"prefactor_THz": 0.6, "log10_of_the_rate_per_second": {"r²SCAN": -1.5, "HSE06": -4.0, "DD-PBE0": -4.6, "HISS": -7.3, "HSE06, relaxed": -3.9}, "range_in_decades": 5.8}, "250 °C": {"prefactor_THz": 0.47, "log10_of_the_rate_per_second": {"r²SCAN": 2.2, "HSE06": 0.4, "DD-PBE0": 0.0, "HISS": -2.0, "HSE06, relaxed": 0.5}, "range_in_decades": 4.2}, "400 °C": {"prefactor_THz": 0.42, "log10_of_the_rate_per_second": {"r²SCAN": 4.3, "HSE06": 2.9, "DD-PBE0": 2.6, "HISS": 1.0, "HSE06, relaxed": 2.9}, "range_in_decades": 3.2}}}, {"hop": "the vacancy moves", "saddles_on_the_way": 2, "film's_change": {"furthest_move": "O by 2.48 Å", "move_over_0.5_Å": "4 O, 2 Zn and 2 In", "bonds_broken": "3 In–O, 2 Ga–O and 2 Zn–O", "bonds_made": "4 In–O, 1 Ga–O and 2 Zn–O"}, "saddle": {"its_unstable_mode_moves_most": "O", "moving_O's_metals": "In at 2.05 Å (4 O), In at 2.16 Å (5 O), In at 2.65 Å (5 O)", "atoms_within_3.5_Å_of_the_moving_O_xyz": "O 0.00 0.00 0.00; In 0.00 -1.46 -1.43; In 0.96 1.82 -0.66; In 1.66 -0.06 2.06; O -0.88 2.03 -1.64; O -0.26 0.03 2.74; Ga -2.36 1.11 -1.13; O 2.30 1.63 1.02; O 1.93 0.80 -2.17; O 0.20 -2.78 1.22; In -1.30 -1.67 2.35; O 1.94 -2.40 -1.07", "imaginary_wavenumber_cm⁻¹": 129}, "end": {"metals_about_the_emptied_site": "In2Ga"}, "end_over_the_start_eV": {"r²SCAN": 0.8, "HSE06": 0.82, "DD-PBE0": 0.84, "HISS": 0.94, "HSE06, relaxed": 0.8}, "barrier_eV": {"r²SCAN": 1.35, "HSE06": 1.38, "DD-PBE0": 1.41, "HISS": 1.6, "HSE06, relaxed": 1.38}, "barrier's_range_across_methods": {"eV": 0.25, "percent_of_their_mean": 18}, "zero-point_change_eV": -0.03, "rates": {"100 °C": {"prefactor_THz": 0.48, "log10_of_the_rate_per_second": {"r²SCAN": -6.5, "HSE06": -6.9, "DD-PBE0": -7.4, "HISS": -10.0, "HSE06, relaxed": -6.9}, "range_in_decades": 3.4}, "250 °C": {"prefactor_THz": 0.4, "log10_of_the_rate_per_second": {"r²SCAN": -1.4, "HSE06": -1.7, "DD-PBE0": -2.0, "HISS": -3.8, "HSE06, relaxed": -1.7}, "range_in_decades": 2.4}, "400 °C": {"prefactor_THz": 0.37, "log10_of_the_rate_per_second": {"r²SCAN": 1.5, "HSE06": 1.3, "DD-PBE0": 1.0, "HISS": -0.4, "HSE06, relaxed": 1.3}, "range_in_decades": 1.9}}}]}, {"charge": "0", "start": {"vacant_O_site_in_the_perfect_film": {"its_metals_(and_how_many_O_each_has)": "Zn at 2.00 Å (4 O), In at 2.11 Å (6 O), In at 2.15 Å (5 O), In at 2.35 Å (5 O)", "Bader_charge_e": -1.28, "electron's_potential_energy_over_the_mean_at_O_eV": 0.31}, "trapped_electrons": {"of_the_highest_filled_level": "In with 3 O has 20% (and gains 0.65 e), In with 5 O has 12% (and gains 0.39 e)", "closest_of_those_metals": "In–In at 2.84 Å, against 3.71 in the perfect film"}}, "search": "12 relaxations at neighbouring places, 11 NEBs and 10 saddles", "ionising": "It can give electrons to the conduction band. In r²SCAN the lowest such way found has its top 0.09 eV over the start. That is only an upper bound, and has no rate, since the band lies well over its true edge at this k-point.", "hops": "None with a converged saddle and its electrons trapped all the way was found within about 3.5 eV, which doesn't show that there is none."}], "note_on_the_runs": "A run of rough relaxations has up to four, with the time of all and the steps of the longest.", "run_times": ["rough r²SCAN relaxations of a search, in our DFT code, 6 runs (167 atoms): 222 to 283 s each on 8 vCPUs (AMD EPYC).", "rough r²SCAN bands, with their saddles and descents, in our DFT code, 38 runs (167 atoms): 118 to 2,064 s each on 8 vCPUs (AMD EPYC, AMD EPYC 9755, Intel Xeon).", "a rough r²SCAN saddle and its descents, in our DFT code, 3 runs (167 atoms): 317 to 543 s each on 4 vCPUs (AMD EPYC 9755).", "r²SCAN saddle search and single point, in our DFT code, 5 runs (167 atoms): 308 to 494 s each on 8 vCPUs (AMD EPYC, AMD EPYC 9755).", "single points in HSE06, DD-PBE0, HISS, with the search for lower states, in our DFT code, 6 runs (167 atoms): 38 to 45 s each on one H100.", "HSE06 saddle search and single point, in our DFT code, 3 runs (167 atoms): 29 to 34 s each on one H100.", "r²SCAN relaxation and single point, in our DFT code, 4 runs (167 atoms): 185 to 356 s each on 8 vCPUs (AMD EPYC, AMD EPYC 9755).", "HSE06 relaxation and single point, in our DFT code, 3 runs (167 atoms): 22 to 27 s each on one H100.", "the whole cell's rough r²SCAN force constants, by finite differences, in our DFT code, 6 runs (167 atoms): 169 to 279 s each on one H100.", "single points in HSE06, DD-PBE0, HISS, with the search for lower states, in our DFT code, 2 runs (167 atoms): 40 to 43 s each on one H200.", "HSE06 saddle search and single point, in our DFT code (167 atoms): 38 s on one H200.", "HSE06 relaxation and single point, in our DFT code (167 atoms): 21 s on one H200.", "the whole cell's rough r²SCAN force constants, by finite differences, in our DFT code (167 atoms): 217 s on one H200.", "single points in r²SCAN, HSE06, DD-PBE0, HISS, with the search for lower states, in our DFT code, 3 runs (167 atoms): 40 to 59 s each on one H100."]}